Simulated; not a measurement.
{"formula": "Au3SbS3", "space_group": "R3c", "property": "band gap", "method": {"name": "HSE06, without phonons or spin–orbit coupling, but for the values that name the coupling", "program": "dft", "known_error": "In our tests on 150 semiconductors to which it gave 1 to 4 eV, HSE06 missed the measured gap by 0.3 eV on average, and was up to about 1 eV too narrow in ionic ones."}, "notes": ["HSE06's band edges were sought on its k-mesh, at points where the ground state's bands lie at or near their edges, and where its own levels pointed to a narrower gap. So a place that symmetry doesn't fix is usually taken from those bands, and is only rough.", "The change that spin–orbit coupling makes to the gap is from HSE06 made self-consistent with it.", "In our tests on 16 gaps under 4 eV, HSE06 with the coupling was 0.2 eV narrower than measured on average, and it can be 1 eV narrower in an ionic crystal.", "Coordinates of k are in the reciprocal axes of the conventional cell."], "caution": "The crystal's structure or ground state is in some doubt; see the notes after the results.", "values": {"band_gap_eV": 2.0, "gap_type": "indirect", "valence_top_at": "Γ", "conduction_bottom_at": "near k = (0.44, 0, 0.14)", "least_direct_gap_eV": 2.32, "least_direct_gap_at": "near k = (0.36, 0, 0.12)", "band_gap_with_spin_orbit_eV": 1.91, "least_direct_gap_with_spin_orbit_eV": 2.11}, "structure": {"cell": {"a": 10.95, "c": 9.265}, "sites": [["Au", "18b", 0.0629, 0.281, 0], ["Sb", "6a", 0, 0, 0.3147], ["S", "18b", 0.2103, 0.4445, 0.8309]], "relaxed_in": "r²SCAN", "starting_structure": "a guess, made by putting other elements into another crystal's structure, and relaxing or resizing it with learned potentials"}, "ground_state": {"method": "r²SCAN", "program": "dft", "energy_above_hull_meV_per_atom": 3, "band_gap_eV": 1.54, "band_gap_with_spin_orbit_eV": 1.45, "magnetic_order": "none"}, "notes_on_the_results": {"notes": ["The remaining notes are on the crystal's structure and ground state.", "Learned potentials relaxed some other structures of this formula and put them higher, and DFT didn't calculate them, so one may still be lower."]}, "run_times": {"this_property": ["HSE06 single point with band energies, 2 runs (14 atoms): 55 s (3×3×3 k-mesh, bands at 2 k-points) and 1.7 min (54 k-points, bands at 4 k-points) on 16 vCPUs (AMD EPYC).", "HSE06+SOC single point with band energies (14 atoms, 3×3×3 k-mesh, bands at 2 k-points): 3.6 min on 32 vCPUs (AMD EPYC).", "Together these used 2.7 vCPU-hours."]}}